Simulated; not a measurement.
{"formula": "Sc8RhAu2", "space_group": "C2/m", "property": "orbital make-up of the electronic states", "method": {"name": "r²SCAN, with Löwdin's projections of the states", "program": "our DFT code", "known_error": "In our tests on 61 crystals, our DFT code and VASP agreed within 0.05 eV on a centre and 1 point on a share nine times in ten, but another choice of orbitals often changes a share by 10 to 60% of itself, and typically moves a centre by 0.1 eV, or by 0.3 for an early metal's d and 0.7 for a metal's p."}, "notes": ["Our DFT code projects the states on free atoms' orbitals, made orthogonal by Löwdin's method, and our own script averages over energy, so counts and shares are approximate.", "A shell's centre is the mean energy of the middle 80% of its filled states, over all its element's atoms, and its marks are the means around their 10% and 90% points. Its count includes its share of the bonds, so a formally empty shell has one too.", "Energies are from the Fermi level, and states are counted down to −12 eV, or −17 for Sc 3d. A shell may have gaps between its marks, so its centre is a mean and needn't be a level. Weight in a distant band can pull a mark far out, and the centre too.", "Densities of states are of both spins, and are converged to about 5%, except beside narrow peaks and in dips. Those at the Fermi level are averaged over about 0.1 eV, so beside a steep edge they take in its tail.", "The rest of the states lies in shells that aren't named, such as most elements' outer s, or in no orbital, as between the atoms. Most metals' empty p shells aren't projected on, so their neighbours' counts and shares take in part of that weight.", "The d shell of Sc is wide enough to take in part of the neighbours' states, so its weight in the filled states and at the Fermi level can be too high.", "These states are calculated without spin–orbit coupling, which would split Au 5d."], "caution": "The crystal's structure or ground state is in some doubt; see the notes after the results.", "structure": {"cell": {"a": 15.999, "b": 4.806, "c": 6.404, "beta": 109.02}, "sites": [["Sc", "4i", 0.0939, 0, 0.4406], ["Sc", "4i", 0.1615, 0, 0.9602], ["Sc", "4i", 0.3036, 0, 0.707], ["Sc", "4i", 0.4745, 0, 0.2155], ["Rh", "2a", 0, 0, 0], ["Au", "4i", 0.3169, 0, 0.2975]], "relaxed_in": "r²SCAN", "starting_structure": "a guess, made by putting other elements into a known structure and scaling its cell"}, "values": {"filled_shells": {"Sc 3d": {"electrons_per_atom": 1.9, "centre_eV": -1.49, "lower_mark_eV": -4.4, "upper_mark_eV": -0.3}, "Rh 4d": {"electrons_per_atom": 8.4, "centre_eV": -3.08, "lower_mark_eV": -3.3, "upper_mark_eV": -2.5}, "Au 5d": {"electrons_per_atom": 9.5, "centre_eV": -5.38, "lower_mark_eV": -5.6, "upper_mark_eV": -5.2}}, "states_at_the_fermi_level_per_eV_per_atom": 0.38, "mean_states_per_eV_per_atom_in_ranges_from_the_fermi_level": {"−1.5 to 0 eV": 0.77, "−0.3 to 0 eV": 0.48, "0 to 0.3 eV": 0.56, "0 to 1.5 eV": 1.41}, "shares_at_the_fermi_level_percent": {"Sc 3d": 78, "Rh 4d": 3, "Au 5d": 2, "the rest": 17}, "states_at_the_fermi_level_per_eV_per_atom_of_its_element": {"Sc 3d": 0.41, "Rh 4d": 0.13, "Au 5d": 0.042}}, "ground_state": {"method": "r²SCAN", "program": "our DFT code", "energy_above_hull_meV_per_atom": 13, "magnetic_order": "ferromagnetic", "kind_of_order_is_decided_in_this_method": false}, "notes_on_the_results": {"notes": ["Within 1.5 eV of the Fermi level the density of states, per eV and atom and averaged over about 0.1 eV, is highest (2.23) at +0.85 eV. Within 1.5 eV of the Fermi level it is lowest (0.36) at −0.05 eV.", "The remaining notes are on the crystal's structure and ground state.", "The magnetic order is undecided, since the lowest states are too close to rank with confidence. DFT often gives a metal weak moments that the real one lacks, so this one's may not be real."]}, "run_times": {"this_property": ["Our DFT code, r²SCAN single point with density of states (11 atoms, 384 k-points, 2,156-point k-mesh for the density of states, spin-polarised): 3.4 min on 16 vCPUs (AMD EPYC)."]}}